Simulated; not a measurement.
{"material": "Pnma Nb₂C(011) on I-4 Hg₂GeSe₄(001)", "family": "metals on semiconductors and insulators", "design": {"substrate": "Hg2GeSe4", "film": "Nb2C", "fit": 1}, "method": "One abrupt interface between two stoichiometric slabs in vacuum, at 0 K, with the film strained to the substrate. Indices are on the axes of each space group's standard setting. Each crystal was relaxed beforehand in r²SCAN+rVV10 in VASP. The learned potential PET-MAD ranked its faces and endings, and with D3 chose the arrangement, and but for magnetic metals and some other magnets set the film's thinning and inner displacements and each slab's far face, which DFT holds as they are. r²SCAN+rVV10 in our DFT code (PAW, 480 eV, dipole correction) relaxed up to 6 Å on each side of the interface, and the same atoms of each slab alone, for up to three pairs of endings. The values are those of the pair with the highest work of separation less the cost of its two cuts, which is the potential's less what the bare slabs gain in DFT. Band edges are those of the unstrained bulk crystals in HSE06, plus any spin–orbit shift from r²SCAN in VASP, lined up by the atoms' potentials in each slab's middle, and followed to the interface along any field there.", "check_against_measurements": {"summary": "The barriers were compared with published measurements on 249 pairs, whatever face was measured and with a pair's two barriers related by its measured gap, and were 0.45 eV off for electrons and 0.53 for holes (root mean square), with the largest misses on wide gaps. Their differences between two substrates under one metal beat predicting none, though for electrons only narrowly without the gaps of over 5 eV, but those between two metals on one substrate didn't: they were 0.44 eV off against 0.38, though 70% of those measured at 0.2 eV or more had the right sign. The works were compared with those of 62 pairs, mostly from liquid drops on ceramics or glass and then raised by 28% (the median by which the solid metals' calculated surface energies exceed their liquids' measured surface tensions), and were 0.76 J/m² too high on average, most of all on nitrides, SiC and diamond, and their differences were worse than predicting none (1.04 against 0.54 J/m²). The dipole is unchecked. Where two metals' barriers were calculated to differ by 0.65 eV or more, the measured difference was typically a third of that, so a ranking of metals is the calculation's, and may not hold in real contacts. The 25 electron barriers that were calculated at 0.6 eV or less, with 1.5 eV or more for holes, were 0.5 eV too low on average. About a fifth of the library was added after this comparison: most of its magnets, ordered alloys and semimetals, every crystal of over 24 atoms, and those with Pr, Nd or a noble gas. Eleven electron barriers with those metals, seven of them Cr's, were then 0.77 eV off, or 0.43 without Cr on BN, which was 2.2 eV too low. Three more were stopped unfinished.", "properties": {"electron barrier": {"bar": "missed, with an error in a change of substrate of 0.63 eV, against a bar of 0.40 and 1.31 for predicting no change", "least_change_taken_as_resolved": "0.65 eV"}, "hole barrier": {"bar": "missed, with an error in a change of substrate of 0.80 eV, against a bar of 0.40 and 1.71 for predicting no change", "least_change_taken_as_resolved": "0.8 eV"}}, "failed": {"a barrier's change between two metals on one substrate": "an error of 0.44 eV, against a bar of 0.40 and 0.38 for predicting no change", "work of separation": "an error in a change of 1.04 J/m², against a bar of 0.45 and 0.54 for predicting no change"}}, "known_limit": "Against measurements of liquid metals on crystals with a gap, this method's works of separation did worse than predicting no change. They are those of ideal, clean faces, and can be many times the measured ones, above all on diamond, SiC and nitrides. Our DFT code often warns that a k-mesh, which is shifted off Γ, lacks the crystal's symmetry. For 107 bulk crystals with that warning, the HSE06 gaps were within 0.1 eV of VASP's. Its effect on the slabs is untested.", "warnings": ["Nothing tests how far the two crystals would react in time, or whether this interface could be grown. Other faces, endings or oxygen contents can give very different values."], "caution": "Some of these results are doubtful; see the notes after them.", "substrate": {"formula": "Hg2GeSe4", "space_group": "I-4", "lattice_lengths_A": [5.728, 5.728, 11.331], "face": "(001)", "cells_in_the_ending": 2, "outer_planes_before_relaxing": "Hg, Se₄ at 1.3 Å, Hg₂Ge₂ at 2.8 Å", "on_the_relaxed_bare_face": "each element's outermost atom lies at a depth of 0.0 Å for Hg, 0.1 Å for Se and 1.6 Å for Ge", "hse06_gap_eV": 1.12, "r2scan_rvv10_gap_without_spin_orbit_coupling_eV": 0.77, "spin_orbit_coupling_included": true, "bare_ionisation_energy_eV": 5.75, "bare_electron_affinity_eV": 4.63}, "film": {"formula": "Nb2C", "space_group": "Pnma", "lattice_lengths_A": [10.951, 3.088, 4.964], "face": "(011)", "cells_in_the_ending": 1, "outer_planes_before_relaxing": "Nb₂, C₂ at 0.6 Å, Nb₄ at 1.3 Å, C₂ at 1.9 Å (the cut goes through a plane of Nb₄, and leaves it partly filled, with Nb₂)", "on_the_relaxed_bare_face": "each element's outermost atom lies at a depth of 0.0 Å for Nb and 0.4 Å for C", "note": "The lattice lengths are the unstrained crystal's, and the bare levels the strained film's.", "bare_work_function_eV": 3.95}, "fit": "1 cell of Nb₂C(011) on 2 of Hg₂GeSe₄(001), with [01-1] along [010], in 65.6 Å² and 116 atoms; the film is strained by +4.6% and −2.0% in the plane and −0.5% along its normal", "values": {"electron_barrier_eV": 0.11, "hole_barrier_eV": 1.01, "work_of_separation_J_per_m2": 2.29, "shortest_distance_across_A": 2.56, "interface_dipole_eV": -0.79}, "standard_errors": {"electron_barrier_eV": 0.2, "hole_barrier_eV": 0.2, "interface_dipole_eV": 0.2}, "definitions": {"electron_barrier_eV": "The substrate's conduction edge less the Fermi level.", "hole_barrier_eV": "The Fermi level less the substrate's valence edge.", "work_of_separation_J_per_m2": "The energy to part the interface into two relaxed slabs, with the film still strained.", "shortest_distance_across_A": "The shortest distance between an atom of the substrate and one of the film.", "interface_dipole_eV": "How far joining raises the film's levels against the substrate's, from where a common vacuum level puts them.", "standard_errors": "Rough allowances for tied endings, a field in a slab, charge in r²SCAN's bands or a semimetal's gap on the k-mesh. They aren't statistical, and leave out the method's own error."}, "search": ["the learned potential PET-MAD, with D3's dispersion, relaxed 32 placings, and has a work of separation of 2.30 J/m² for this one", "Hg₂GeSe₄(001) is made neutral by a partly filled outer plane, and ends, before relaxing and in 2 cells of its face, in Hg, Se₄ at 1.3 Å, Hg₂Ge₂ at 2.8 Å", "Nb₂C ends, before relaxing and in one cell of its face, in Nb₂, C₂ at 0.6 Å, Nb₄ at 1.3 Å, C₂ at 1.9 Å (the cut goes through a plane of Nb₄, and leaves it partly filled, with Nb₂)"], "other_endings": [], "bonding": "shortest distance across 2.56 Å (Nb–Se, the film's atom first); contacts within 1.17 times their covalent radii and 0.7 Å of both atoms' shortest: Nb–Se 15.2 per nm² at 2.56–2.91 Å, Nb–Hg 4.6 per nm² at 2.89–3.42 Å", "structure": {"cell_A": [[0.0, 5.728, 0.0], [-11.456, 0.0, 0.0], [0.0, 0.0, 48.0]], "symbols": "Hg Se Se Se Se Hg Ge Hg Ge Se Se Se Se Hg Hg Se Se Se Se Hg Ge Hg Ge Se Se Se Se Hg Hg Se Se Se Se Hg Ge Hg Ge Se Se Se Se Hg Hg Se Se Se Se Hg Ge Hg Ge Se Se Se Se Hg Nb Nb C C Nb Nb Nb Nb C C Nb Nb Nb Nb C C Nb Nb Nb Nb C C Nb Nb Nb Nb C C Nb Nb Nb Nb C C Nb Nb Nb Nb C C Nb Nb Nb Nb C C Nb Nb Nb Nb C C Nb Nb Nb Nb C C Nb Nb", "substrate_atoms": 56, "positions_from_the_learned_potential_A": [[-2.87, 0.0, 6.66], [-1.01, 4.12, 6.91], [-10.27, 1.37, 6.78], [-6.92, 4.37, 6.78], [-4.73, 1.61, 6.9], [-8.59, 2.87, 8.14], [-11.28, 0.02, 8.34], [-2.87, 2.87, 8.65], [-5.91, 5.71, 8.34], [-9.91, 4.57, 9.86], [-1.43, 1.02, 9.86], [-4.31, 4.71, 9.86], [-7.27, 1.16, 9.86], [-0.0, 2.86, 11.2], [-5.73, 2.86, 11.2], [-9.68, 1.37, 12.54], [-7.5, 4.36, 12.54], [-3.95, 1.37, 12.54], [-1.78, 4.36, 12.54], [-5.73, 5.73, 14.03], [-8.59, 2.86, 14.03], [-0.0, 5.73, 14.03], [-2.86, 2.86, 14.03], [-7.1, 1.78, 15.52], [-10.09, 3.95, 15.52], [-1.37, 1.78, 15.52], [-4.36, 3.95, 15.52], [-8.59, 5.73, 16.86], [-2.86, 5.73, 16.86], [-6.82, 4.23, 18.2], [-4.64, 1.5, 18.2], [-1.09, 4.23, 18.2], [-10.37, 1.5, 18.2], [-2.86, 2.86, 19.69], [-5.73, 5.73, 19.69], [-8.59, 2.86, 19.69], [-0.0, 5.73, 19.69], [-4.23, 4.64, 21.19], [-7.22, 1.09, 21.19], [-9.96, 4.64, 21.19], [-1.5, 1.09, 21.19], [-5.84, 2.95, 22.45], [-11.28, 2.66, 22.43], [-4.03, 1.46, 23.83], [-1.6, 4.36, 23.64], [-9.56, 1.55, 24.1], [-7.31, 4.34, 24.27], [-10.89, 5.07, 25.05], [-2.66, 2.86, 25.11], [-5.66, 0.16, 25.48], [-9.08, 3.34, 25.65], [-1.56, 1.62, 26.78], [-3.7, 4.27, 26.72], [-5.58, 1.63, 27.88], [-11.28, 4.66, 28.07], [-8.43, 3.04, 28.24], [-9.03, 4.96, 41.34], [-8.12, 2.1, 41.34], [-7.09, 0.26, 41.03], [-10.07, 3.13, 41.04], [-0.39, 4.05, 40.3], [-5.31, 1.19, 40.3], [-10.88, 1.27, 40.32], [-6.28, 4.13, 40.32], [-4.3, 5.12, 39.83], [-1.4, 2.26, 39.83], [-2.32, 0.39, 39.21], [-3.37, 3.26, 39.21], [-9.07, 3.31, 38.97], [-8.09, 0.45, 38.97], [-7.1, 4.31, 38.38], [-10.06, 1.45, 38.38], [-0.51, 2.44, 37.77], [-5.19, 5.31, 37.78], [-10.93, 5.29, 37.81], [-6.22, 2.43, 37.8], [-4.27, 3.43, 37.22], [-1.42, 0.56, 37.22], [-2.31, 4.43, 36.57], [-3.39, 1.56, 36.57], [-9.1, 1.68, 36.45], [-8.05, 4.55, 36.45], [-7.13, 2.68, 35.82], [-10.02, 5.55, 35.83], [-0.52, 0.79, 35.23], [-5.17, 3.67, 35.24], [-10.89, 3.69, 35.19], [-6.25, 0.81, 35.18], [-4.29, 1.81, 34.59], [-1.39, 4.66, 34.59], [-2.32, 2.8, 33.99], [-3.37, 5.66, 33.99], [-9.11, 0.05, 33.83], [-8.03, 2.91, 33.84], [-7.14, 1.05, 33.18], [-9.98, 3.92, 33.19], [-0.48, 4.9, 32.62], [-5.19, 2.04, 32.6], [-10.91, 2.05, 32.66], [-6.22, 4.9, 32.62], [-4.31, 0.15, 32.04], [-1.38, 3.02, 32.06], [-2.36, 1.17, 31.46], [-3.32, 4.03, 31.43], [-9.04, 4.08, 31.19], [-8.05, 1.23, 31.2], [-7.09, 5.11, 30.58], [-10.02, 2.23, 30.61], [-0.55, 3.2, 30.09], [-5.12, 0.31, 30.07], [-11.03, 0.46, 30.1], [-6.09, 3.3, 29.96], [-4.21, 4.26, 29.47], [-1.43, 1.39, 29.53], [-2.34, 5.34, 28.74], [-3.23, 2.48, 28.72]], "relaxed_positions_A": [[-2.87, 0.0, 6.66], [-1.01, 4.12, 6.91], [-10.27, 1.37, 6.78], [-6.92, 4.37, 6.78], [-4.73, 1.61, 6.9], [-8.59, 2.87, 8.14], [-11.28, 0.02, 8.34], [-2.87, 2.87, 8.65], [-5.91, 5.71, 8.34], [-9.91, 4.57, 9.86], [-1.43, 1.02, 9.86], [-4.31, 4.71, 9.86], [-7.27, 1.16, 9.86], [0.0, 2.86, 11.2], [-5.73, 2.86, 11.2], [-9.68, 1.37, 12.54], [-7.5, 4.36, 12.54], [-3.95, 1.37, 12.54], [-1.78, 4.36, 12.54], [-5.73, 5.73, 14.03], [-8.59, 2.86, 14.03], [0.0, 5.73, 14.03], [-2.86, 2.86, 14.03], [-7.1, 1.78, 15.52], [-10.09, 3.95, 15.52], [-1.37, 1.78, 15.52], [-4.36, 3.95, 15.52], [-8.59, 5.73, 16.86], [-2.86, 5.73, 16.86], [-6.82, 4.23, 18.2], [-4.64, 1.5, 18.2], [-1.09, 4.23, 18.2], [-10.37, 1.5, 18.2], [-2.86, 2.86, 19.69], [-5.73, 5.73, 19.69], [-8.59, 2.86, 19.69], [0.0, 5.73, 19.69], [-4.23, 4.64, 21.19], [-7.22, 1.09, 21.19], [-9.96, 4.64, 21.19], [-1.5, 1.09, 21.19], [-5.85, 2.96, 22.51], [-11.29, 2.67, 22.48], [-4.04, 1.45, 23.84], [-1.6, 4.35, 23.65], [-9.51, 1.54, 24.04], [-7.39, 4.34, 24.24], [-10.83, 5.07, 25.04], [-2.66, 2.87, 25.12], [-5.73, 0.17, 25.43], [-9.1, 3.27, 25.68], [-1.51, 1.63, 26.76], [-3.76, 4.26, 26.7], [-5.59, 1.63, 27.89], [-11.32, 4.63, 28.04], [-8.44, 3.0, 28.27], [-9.02, 4.94, 41.33], [-8.11, 2.08, 41.33], [-7.08, 0.24, 41.02], [-10.06, 3.11, 41.02], [-0.38, 4.03, 40.29], [-5.3, 1.17, 40.28], [-10.87, 1.25, 40.31], [-6.27, 4.11, 40.31], [-4.29, 5.1, 39.82], [-1.39, 2.24, 39.82], [-2.31, 0.37, 39.19], [-3.36, 3.24, 39.19], [-9.05, 3.29, 38.96], [-8.08, 0.43, 38.95], [-7.09, 4.29, 38.37], [-10.04, 1.43, 38.37], [-0.5, 2.42, 37.76], [-5.18, 5.29, 37.77], [-10.92, 5.27, 37.79], [-6.21, 2.41, 37.79], [-4.26, 3.41, 37.21], [-1.41, 0.54, 37.21], [-2.3, 4.41, 36.56], [-3.37, 1.54, 36.56], [-9.09, 1.66, 36.44], [-8.04, 4.53, 36.43], [-7.12, 2.66, 35.81], [-10.01, 5.53, 35.82], [-0.51, 0.77, 35.22], [-5.15, 3.65, 35.22], [-10.88, 3.67, 35.18], [-6.24, 0.79, 35.17], [-4.27, 1.79, 34.58], [-1.38, 4.64, 34.58], [-2.29, 2.78, 33.97], [-3.38, 5.64, 33.97], [-9.1, 0.05, 33.82], [-8.01, 2.91, 33.82], [-7.12, 1.04, 33.18], [-9.97, 3.91, 33.18], [-0.47, 4.89, 32.61], [-5.17, 2.03, 32.6], [-10.87, 2.04, 32.64], [-6.22, 4.89, 32.59], [-4.29, 0.14, 32.02], [-1.36, 3.01, 32.03], [-2.32, 1.16, 31.43], [-3.33, 4.02, 31.41], [-9.02, 4.1, 31.17], [-8.04, 1.25, 31.17], [-7.08, 5.13, 30.54], [-10.03, 2.22, 30.6], [-0.5, 3.18, 30.08], [-5.13, 0.32, 30.06], [-11.0, 0.43, 30.07], [-6.1, 3.31, 29.93], [-4.21, 4.27, 29.47], [-1.41, 1.37, 29.54], [-2.36, 5.36, 28.7], [-3.2, 2.5, 28.7]], "largest_force_eV_per_A": 0.022}, "notes_on_the_results": {"warnings": ["Hg₂GeSe₄'s bare levels, and so the dipole, are those of its partly filled plane, and may be far from a real surface's. So may the line-up, where the crystals hardly bond.", "The Fermi level has reached r²SCAN's own conduction band, whose carriers hold it back, so the barriers are less sure. The edges are read just behind the relaxed atoms.", "The joined cell has rearranged, moving an atom of Hg in Hg₂GeSe₄ by 3.0 Å, and another search could end elsewhere.", "The crystals have begun to react or mix, and the values include that. These atoms have lost at least half of their shortest bonds to their own crystal, and are bonded to the other: 2 Se of Hg₂GeSe₄ (from Hg to Nb) and 1 Se of Hg₂GeSe₄ (from Ge to Nb)."]}, "run_times": ["structure search with the learned potential PET-MAD and D3 (116 atoms): 233 s on 16 vCPUs (AMD EPYC).", "r²SCAN+rVV10 potentials and edges of a bulk crystal in our DFT code (7 atoms): 12 s on 16 vCPUs (AMD EPYC).", "HSE06 band edges of a bulk crystal in our DFT code (7 atoms): 19 s on 16 vCPUs (AMD EPYC).", "r²SCAN+rVV10 relaxation of a slab in our DFT code, 3 runs (56 to 116 atoms): 113 to 899 s each on 16 vCPUs (Intel Xeon).", "r²SCAN+rVV10 single point of a slab in our DFT code, 3 runs (56 to 116 atoms): 80 to 476 s each on 16 vCPUs (Intel Xeon)."]}